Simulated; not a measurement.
{"formula": "K2AgH3", "space_group": "Cmce", "property": "Bader charges", "method": {"name": "r²SCAN, with Bader's analysis of the density", "program": "our DFT code", "known_error": "In our tests on over 100 crystals, our DFT code's and VASP's mean charges of an element differed by 0.01 e in the median, and by about 0.3 e at most, in perchlorates, where our DFT code's match a calculation with all the electrons."}, "notes": ["Sites are numbered by element in the order of the structure's list, and are given only where an element's atoms differ by 0.05 e or more.", "A Bader charge is not an oxidation state: in a salt it's usually smaller, and in an alloy it also counts how the atoms share the space.", "Our own script averages the atoms' charges, and gives any maximum of the density on a bond between two like atoms of a non-metal or metalloid to those atoms.", "The remaining notes are on the crystal's structure and ground state.", "The gap in r²SCAN is typically 20 to 30% too narrow, by our tests."], "caution": "The crystal's structure or ground state is in some doubt; see the notes after the results.", "structure": {"cell": {"a": 5.854, "b": 11.46, "c": 13.27}, "sites": [["K", "8f", 0, 0.056, 0.1513], ["K", "8f", 0, 0.1469, 0.5752], ["Ag", "8f", 0, 0.2469, 0.3348], ["H", "8e", 0.25, 0.2832, 0.25], ["H", "8f", 0, 0.0902, 0.3659], ["H", "8f", 0, 0.1552, 0.9445]], "relaxed_in": "r²SCAN", "starting_structure": "a guess, made by putting other elements into another crystal's structure, and relaxing or resizing it with learned potentials"}, "values": {"mean_charges_e": {"K": 0.79, "Ag": -0.02, "H": -0.52}, "charges_of_unlike_sites_e": {"H1": -0.43, "H2": -0.57, "H3": -0.56}, "mean_basin_volumes_Å3": {"K": 22.8, "Ag": 25.9, "H": 13.3}}, "ground_state": {"method": "r²SCAN", "program": "our DFT code", "energy_above_hull_meV_per_atom": 0, "magnetic_order": "none"}, "notes_on_the_results": {"notes": ["The remaining notes are on the crystal's structure and ground state.", "Learned potentials relaxed some other structures of this formula and put them higher, and DFT didn't calculate them, so one may still be lower."]}, "run_times": {"this_property": ["Our DFT code, r²SCAN single point with Bader charges (24 atoms, 120 k-points): 11 s on 16 vCPUs (Intel Xeon)."]}}